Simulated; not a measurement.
{"formula": "K2CaP4O12", "space_group": "I-4", "property": "orbital make-up of the electronic states", "method": {"name": "r²SCAN, with Löwdin's projections of the states", "program": "our DFT code", "known_error": "In our tests on 61 crystals, our DFT code and VASP agreed within 0.05 eV on a centre and 1 point on a share nine times in ten, but another choice of orbitals often changes a share by 10 to 60% of itself, and typically moves a centre by 0.1 eV, or by 0.3 for an early metal's d and 0.7 for a metal's p."}, "notes": ["Our DFT code projects the states on free atoms' orbitals, made orthogonal by Löwdin's method, and our own script averages over energy, so counts and shares are approximate.", "A shell's centre is the mean energy of the middle 80% of its filled states, over all its element's atoms, and its marks are the means around their 10% and 90% points. Its count includes its share of the bonds, so a formally empty shell has one too.", "What a shell has below the lowest energy that is counted, as in the 2s bands of N, O and F, is left out, so its count can be short.", "Energies are from the valence-band top, and states are counted down to −12 eV, or −17 for K 3p. A shell may have gaps between its marks, so its centre is a mean and needn't be a level. Weight in a distant band can pull a mark far out, and the centre too.", "The shares of the highest filled and the lowest empty state are means over any states that are degenerate with them. Those within 0.3 eV can differ, since a flatter band nearby can outweigh that state.", "The empty d shell of Ca is projected on for the shares, and not for the counts.", "The d shell of Ca is wide enough to take in part of the neighbours' states, so its weight in the filled states can be too high.", "The remaining notes are on the crystal's structure and ground state.", "The gap in r²SCAN is typically 20 to 30% too narrow, by our tests."], "caution": "Some of these results are doubtful; see the notes after them.", "structure": {"cell": {"a": 7.352, "c": 9.881}, "sites": [["K", "4e", 0, 0, 0.1726], ["Ca", "2c", 0, 0.5, 0.25], ["P", "8g", 0.1627, 0.2168, 0.5347], ["O", "8g", 0.0513, 0.8056, 0.5701], ["O", "8g", 0.1112, 0.6943, 0.0398], ["O", "8g", 0.1793, 0.7423, 0.3349]], "relaxed_in": "r²SCAN", "starting_structure": "a guess, made by putting other elements into another crystal's structure, and relaxing or resizing it with learned potentials"}, "values": {"filled_shells": {"K 3p": {"electrons_per_atom": 6.0, "centre_eV": -10.35, "lower_mark_eV": -10.6, "upper_mark_eV": -10.2}, "P 3p": {"electrons_per_atom": 1.1, "centre_eV": -5.06, "lower_mark_eV": -9.2, "upper_mark_eV": -1.4}, "O 2p": {"electrons_per_atom": 5.0, "centre_eV": -2.27, "lower_mark_eV": -6.5, "upper_mark_eV": -0.3}}, "shares_within_0.3_eV_of_the_valence_band_top_percent": {"O 2p": 96, "Ca 3d": 1, "P 3p": 1, "the rest": 2}, "shares_within_0.3_eV_of_the_conduction_band_bottom_percent": {"O 2p": 4, "the rest": 95}, "shares_of_the_highest_filled_state_percent": {"O 2p": 97, "P 3p": 1, "the rest": 2}, "shares_of_the_lowest_empty_state_percent": {"O 2p": 3, "the rest": 97}}, "ground_state": {"method": "r²SCAN", "program": "our DFT code", "energy_above_hull_meV_per_atom": 0, "magnetic_order": "none"}, "notes_on_the_results": {"notes": ["The highest energy at which K 3p holds most of the states is −10.22 eV, and the next band begins 0.15 eV above that.", "The rest of the states lies in shells that aren't named, such as most elements' outer s, or in no orbital, as between the atoms. At the conduction-band bottom it is so large that the named shells are a poor description. Most metals' empty p shells aren't projected on, so their neighbours' counts and shares take in part of that weight."]}, "run_times": {"this_property": ["Our DFT code, r²SCAN single point with density of states, 2 runs (19 atoms, 5×5×5 k-mesh, 11×11×11 k-mesh for the density of states): 54 to 89 s each on 16 vCPUs (Intel Xeon).", "Of these, the runs added for the analysis of the shells (methods run: r²SCAN) used 14 vCPU-minutes.", "Of these, the runs added for the analysis of the band edges (methods run: r²SCAN) used 24 vCPU-minutes.", "A calculation may also rest on runs that weren't added for it."]}}